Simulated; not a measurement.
{"material": "P4₂/nmc ZrO₂(001) on P2₁/c TaON(100)", "family": "junctions of semiconductors and insulators", "design": {"substrate": "TaON", "film": "ZrO2 P4_2/nmc", "fit": 1}, "method": "One abrupt interface between two stoichiometric slabs in vacuum, at 0 K, with the film strained to the substrate. Each crystal was relaxed beforehand in r²SCAN+rVV10 in VASP. The learned potential PET-MAD ranked its faces and endings, and with D3 chose the arrangement, and but for a ferromagnet set the film's thinning and inner displacements and each slab's far face, which DFT holds as they are. r²SCAN+rVV10 in our DFT code (PAW, 480 eV, dipole correction) relaxed up to 6 Å on each side of the interface, and the same atoms of each slab alone, for up to three pairs of endings. The values are those of the pair with the highest work of separation less what its two cuts cost in the potential. Band edges are those of the unstrained bulk crystals in HSE06, plus any spin–orbit shift from r²SCAN in VASP, lined up by the atoms' potentials in each slab's middle, and followed to the interface along any field there.", "check_against_measurements": {"summary": "The valence offsets were compared with published measurements on 103 pairs, whatever face was measured, and the conduction offsets on 40, many of them derived from measured gaps. They were 0.91 and 0.93 eV off (root mean square). Half of the valence offsets were within 0.38 eV, but 19 missed by over 1 eV, and the worst by 3.9 eV. Sorted afterwards, those with a face that is said to be made neutral by a partly filled plane, or with a warning of a field, did no better than predicting no change, and those with a gap of over 6 eV were about 1.2 eV off. The work and the dipole are unchecked. About a fifth of the library was added after this comparison: most of its magnets, ordered alloys and semimetals, every crystal of over 24 atoms, and those with Pr, Nd or a noble gas.", "properties": {"valence offset": {"bar": "missed, with a mean error in a change of 0.92 eV, against a bar of 0.35 and 1.76 for predicting no change", "least_change_taken_as_resolved": "0.95 eV"}, "conduction offset": {"bar": "missed, with a mean error in a change of 0.70 eV, against a bar of 0.35 and 1.42 for predicting no change", "least_change_taken_as_resolved": "0.95 eV"}}}, "warnings": ["Nothing tests whether the two crystals would react, or whether this interface could be grown. Other faces, endings or oxygen contents can give very different values."], "caution": "Some of these results are doubtful; see the notes after them.", "substrate": {"formula": "TaON", "space_group": "P2_1/c", "lattice_lengths_A": [4.957, 5.031, 5.174], "face": "(100)", "cells_in_the_ending": 1, "outer_planes_before_relaxing": "O₂, Ta₂ at 1.1 Å, N₂ at 1.9 Å, N₂ at 2.4 Å", "hse06_gap_eV": 3.08, "spin_orbit_coupling_included": true, "bare_ionisation_energy_eV": 7.83, "bare_electron_affinity_eV": 4.76}, "film": {"formula": "ZrO2", "space_group": "P4_2/nmc", "lattice_lengths_A": [3.596, 3.596, 5.201], "face": "(001)", "cells_in_the_ending": 1, "outer_planes_before_relaxing": "O, Zr at 1.0 Å, O at 2.1 Å, O at 2.6 Å", "hse06_gap_eV": 5.69, "spin_orbit_coupling_included": true, "bare_ionisation_energy_eV": 8.88, "bare_electron_affinity_eV": 3.18}, "fit": "2 cells of ZrO₂(001) on 1 of TaON(100), with [1-10] along [010], in 26.0 Å² and 90 atoms; the film is strained by +1.7% and −1.1% in the plane and +0.1% along its normal", "values": {"valence_offset_eV": -1.76, "conduction_offset_eV": 0.86, "work_of_separation_J_per_m2": 3.09, "shortest_distance_across_A": 2.03, "interface_dipole_eV": -0.71, "alignment": "straddling (type I), with the lower conduction edge in TaON and the higher valence edge in TaON"}, "standard_errors": {}, "definitions": {"valence_offset_eV": "The film's valence edge less the substrate's.", "conduction_offset_eV": "The film's conduction edge less the substrate's.", "work_of_separation_J_per_m2": "The energy to part the interface into two relaxed slabs, with the film still strained.", "shortest_distance_across_A": "The shortest distance between an atom of the substrate and one of the film.", "interface_dipole_eV": "How far joining raises the film's levels against the substrate's, from where a common vacuum level puts them."}, "search": ["the learned potential PET-MAD, with D3's dispersion, relaxed 32 placings, and has a work of separation of 3.04 J/m² for this one", "TaON ends, before relaxing and in one cell of its face, in O₂, Ta₂ at 1.1 Å, N₂ at 1.9 Å, N₂ at 2.4 Å", "ZrO₂ ends, before relaxing and in one cell of its face, in O, Zr at 1.0 Å, O at 2.1 Å, O at 2.6 Å"], "other_endings": [], "bonding": "shortest distance across 2.03 Å (O–Ta, the film's atom first); contacts within 1.17 times their covalent radii and 0.7 Å of both atoms' shortest: O–Ta 7.7 per nm² at 2.03–2.08 Å, Zr–O 7.7 per nm² at 2.05–2.07 Å", "structure": {"cell_A": [[5.031, 0.0, 0.0], [0.0, 5.174, 0.0], [0.0, 0.0, 50.4]], "symbols": "O O Ta Ta N N N N Ta Ta O O O O Ta Ta N N N N Ta Ta O O O O Ta Ta N N N N Ta Ta O O O O Ta Ta N N N N Ta Ta O O O Zr O O Zr O O Zr O O Zr O O Zr O O Zr O O Zr O O Zr O O Zr O O Zr O O Zr O O Zr O O Zr O O Zr O", "substrate_atoms": 48, "positions_from_the_learned_potential_A": [[1.17, 0.21, 6.64], [1.35, 2.8, 6.64], [0.36, 3.99, 7.78], [2.16, 1.4, 7.78], [3.77, 0.17, 8.37], [3.78, 2.76, 8.38], [1.29, 0.06, 9.13], [1.22, 2.64, 9.13], [4.75, 1.4, 9.74], [2.79, 3.99, 9.74], [4.15, 4.88, 10.87], [3.4, 2.29, 10.87], [0.86, 1.37, 11.52], [1.66, 3.96, 11.52], [0.22, 4.83, 12.62], [2.29, 2.24, 12.62], [3.74, 1.0, 13.36], [3.81, 3.58, 13.36], [1.29, 0.89, 13.91], [1.23, 3.47, 13.91], [4.81, 2.23, 14.65], [2.74, 4.81, 14.65], [4.17, 0.5, 15.77], [3.38, 3.08, 15.77], [0.86, 2.21, 16.39], [1.65, 4.8, 16.39], [0.22, 0.48, 17.51], [2.29, 3.06, 17.51], [3.74, 1.82, 18.24], [3.81, 4.41, 18.24], [1.29, 1.71, 18.8], [1.23, 4.3, 18.8], [4.81, 3.05, 19.53], [2.74, 0.46, 19.53], [4.16, 1.34, 20.65], [3.39, 3.92, 20.65], [0.87, 3.01, 21.27], [1.64, 0.43, 21.27], [0.22, 1.29, 22.4], [2.29, 3.88, 22.39], [3.75, 2.66, 23.14], [3.81, 0.07, 23.14], [1.27, 2.51, 23.67], [1.25, 5.1, 23.68], [4.82, 3.88, 24.43], [2.72, 1.3, 24.43], [4.04, 2.27, 25.57], [3.57, 4.89, 25.61], [3.66, 3.35, 43.76], [4.91, 2.05, 42.82], [1.14, 3.35, 41.89], [3.65, 3.35, 41.15], [4.9, 4.65, 40.18], [1.14, 3.37, 39.19], [3.66, 3.38, 38.56], [4.9, 2.07, 37.56], [1.13, 3.36, 36.53], [3.65, 3.37, 35.99], [4.9, 4.66, 34.96], [1.13, 3.37, 33.93], [3.65, 3.37, 33.39], [4.9, 2.07, 32.36], [1.04, 3.48, 31.31], [3.6, 3.31, 30.81], [4.9, 4.65, 29.78], [1.27, 3.29, 28.7], [3.83, 3.55, 28.2], [0.12, 2.13, 27.29], [0.9, 3.78, 26.17], [1.14, 0.76, 43.76], [2.4, 4.64, 42.82], [3.66, 0.76, 41.89], [1.14, 0.76, 41.15], [2.38, 2.07, 40.18], [3.65, 0.78, 39.19], [1.14, 0.79, 38.56], [2.39, 4.66, 37.56], [3.65, 0.78, 36.53], [1.13, 0.78, 35.99], [2.39, 2.07, 34.96], [3.65, 0.78, 33.93], [1.14, 0.78, 33.39], [2.39, 4.66, 32.36], [3.71, 0.7, 31.25], [1.17, 0.86, 30.89], [2.44, 2.0, 29.79], [3.67, 0.92, 28.55], [1.09, 0.66, 28.45], [2.34, 4.69, 27.26], [1.68, 1.25, 26.15]], "relaxed_positions_A": [[1.17, 0.21, 6.64], [1.35, 2.8, 6.64], [0.36, 3.99, 7.78], [2.16, 1.4, 7.78], [3.77, 0.17, 8.37], [3.78, 2.76, 8.38], [1.29, 0.06, 9.13], [1.22, 2.64, 9.13], [4.75, 1.4, 9.74], [2.79, 3.99, 9.74], [4.15, 4.88, 10.87], [3.4, 2.29, 10.87], [0.86, 1.37, 11.52], [1.66, 3.96, 11.52], [0.22, 4.83, 12.62], [2.29, 2.24, 12.62], [3.74, 1.0, 13.36], [3.81, 3.58, 13.36], [1.29, 0.89, 13.91], [1.23, 3.47, 13.91], [4.81, 2.23, 14.65], [2.74, 4.81, 14.65], [4.17, 0.5, 15.77], [3.38, 3.08, 15.77], [0.86, 2.21, 16.39], [1.65, 4.8, 16.39], [0.22, 0.48, 17.51], [2.29, 3.06, 17.51], [3.74, 1.82, 18.24], [3.81, 4.41, 18.24], [1.29, 1.71, 18.8], [1.23, 4.3, 18.8], [4.81, 3.05, 19.53], [2.74, 0.46, 19.53], [4.16, 1.33, 20.66], [3.39, 3.91, 20.66], [0.87, 3.02, 21.27], [1.64, 0.44, 21.28], [0.22, 1.3, 22.4], [2.29, 3.88, 22.4], [3.74, 2.65, 23.14], [3.81, 0.06, 23.14], [1.27, 2.52, 23.68], [1.24, 5.11, 23.69], [4.82, 3.88, 24.42], [2.72, 1.3, 24.42], [4.02, 2.27, 25.58], [3.58, 4.89, 25.61], [3.66, 3.35, 43.76], [4.91, 2.06, 42.82], [1.14, 3.35, 41.89], [3.66, 3.35, 41.14], [4.9, 4.66, 40.18], [1.14, 3.37, 39.18], [3.66, 3.38, 38.56], [4.91, 2.08, 37.56], [1.13, 3.37, 36.53], [3.65, 3.37, 35.99], [4.91, 4.66, 34.96], [1.14, 3.37, 33.93], [3.65, 3.37, 33.39], [4.91, 2.08, 32.35], [1.05, 3.47, 31.32], [3.61, 3.31, 30.82], [4.91, 4.65, 29.77], [1.26, 3.3, 28.71], [3.82, 3.54, 28.21], [0.13, 2.13, 27.28], [0.9, 3.79, 26.17], [1.14, 0.77, 43.76], [2.4, 4.64, 42.82], [3.66, 0.76, 41.89], [1.14, 0.77, 41.14], [2.38, 2.07, 40.18], [3.66, 0.79, 39.18], [1.14, 0.79, 38.56], [2.39, 4.66, 37.56], [3.65, 0.78, 36.53], [1.14, 0.78, 35.99], [2.39, 2.08, 34.96], [3.65, 0.78, 33.93], [1.14, 0.79, 33.39], [2.39, 4.66, 32.35], [3.71, 0.7, 31.25], [1.17, 0.85, 30.9], [2.44, 2.0, 29.78], [3.67, 0.91, 28.56], [1.1, 0.67, 28.46], [2.34, 4.7, 27.26], [1.67, 1.25, 26.15]], "largest_force_eV_per_A": 0.031}, "notes_on_the_results": {"warnings": ["The interface has rearranged, moving an atom of O in ZrO₂ by 2.0 Å. The work includes that, and another search could end elsewhere."]}, "run_times": ["structure search with the learned potential PET-MAD and D3 (90 atoms): 246 s on 16 vCPUs (AMD EPYC).", "r²SCAN+rVV10 potentials and edges of a bulk crystal in our DFT code, 2 runs (6 to 12 atoms): 4 to 6 s each on 16 vCPUs (AMD EPYC).", "HSE06 band edges of a bulk crystal in our DFT code, 2 runs (6 to 12 atoms): 6 to 8 s each on 16 vCPUs (AMD EPYC).", "r²SCAN+rVV10 relaxation of a slab in our DFT code, 3 runs (42 to 90 atoms): 28 to 266 s each on 16 vCPUs (AMD EPYC, Intel Xeon).", "r²SCAN+rVV10 single point of a slab in our DFT code, 3 runs (42 to 90 atoms): 9 to 44 s each on 16 vCPUs (AMD EPYC)."]}